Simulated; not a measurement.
{"formula": "MgNbNi6", "space_group": "P4/mmm", "property": "orbital make-up of the electronic states", "method": {"name": "r²SCAN, with Löwdin's projections of the states", "program": "our DFT code", "known_error": "In our tests on 61 crystals, our DFT code and VASP agreed within 0.05 eV on a centre and 1 point on a share nine times in ten, but another choice of orbitals often changes a share by 10 to 60% of itself, and typically moves a centre by 0.1 eV, or by 0.3 for an early metal's d and 0.7 for a metal's p."}, "notes": ["Our DFT code projects the states on free atoms' orbitals, made orthogonal by Löwdin's method, and our own script averages over energy, so counts and shares are approximate.", "A shell's centre is the mean energy of the middle 80% of its filled states, over all its element's atoms, and its marks are the means around their 10% and 90% points. Its count includes its share of the bonds, so a formally empty shell has one too.", "Energies are from the Fermi level, and states are counted down to −12 eV, or −17 for Nb 4d. A shell may have gaps between its marks, so its centre is a mean and needn't be a level. Weight in a distant band can pull a mark far out, and the centre too.", "Densities of states are of both spins, and are converged to about 5%, except beside narrow peaks and in dips. Those at the Fermi level are averaged over about 0.1 eV, so beside a steep edge they take in its tail.", "The rest of the states lies in shells that aren't named, such as most elements' outer s, or in no orbital, as between the atoms. Most metals' empty p shells aren't projected on, so their neighbours' counts and shares take in part of that weight."], "caution": "The crystal's structure or ground state is in some doubt; see the notes after the results.", "values": {"filled_shells": {"Nb 4d": {"electrons_per_atom": 4.4, "centre_eV": -3.42, "lower_mark_eV": -5.1, "upper_mark_eV": -1.2}, "Ni 3d": {"electrons_per_atom": 8.9, "centre_eV": -1.93, "lower_mark_eV": -3.6, "upper_mark_eV": -0.6}}, "states_at_the_fermi_level_per_eV_per_atom": 0.53, "mean_states_per_eV_per_atom_in_ranges_from_the_fermi_level": {"−1.5 to 0 eV": 1.81, "−0.3 to 0 eV": 0.75, "0 to 0.3 eV": 0.31, "0 to 1.5 eV": 0.62}, "shares_at_the_fermi_level_percent": {"Ni 3d": 89, "Nb 4d": 4, "the rest": 7}, "states_at_the_fermi_level_per_eV_per_atom_of_its_element": {"Nb 4d": 0.18, "Ni 3d": 0.62}}, "structure": {"cell": {"a": 3.636, "c": 7.159}, "sites": [["Mg", "1a", 0, 0, 0], ["Nb", "1b", 0, 0, 0.5], ["Ni", "1c", 0.5, 0.5, 0], ["Ni", "1d", 0.5, 0.5, 0.5], ["Ni", "4i", 0, 0.5, 0.2518]], "relaxed_in": "r²SCAN", "starting_structure": "a guess, made by putting other elements into a known structure and scaling its cell"}, "ground_state": {"method": "r²SCAN", "program": "our DFT code", "energy_above_hull_meV_per_atom": 6, "magnetic_order": "ferromagnetic"}, "notes_on_the_results": {"notes": ["Within 1.5 eV of the Fermi level the density of states, per eV and atom and averaged over about 0.1 eV, is highest (2.68) at −1.15 eV. Within 1.5 eV of the Fermi level it is lowest (0.094) at +0.50 eV.", "The remaining notes are on the crystal's structure and ground state.", "DFT often gives a metal weak moments that the real one lacks, so this one's may not be real."]}, "run_times": {"this_property": ["Our DFT code, r²SCAN single point with density of states (8 atoms, 500 k-points, 2,916-point k-mesh for the density of states, spin-polarised): 31 s on 16 vCPUs (AMD EPYC)."]}}